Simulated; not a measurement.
{"material": "Pnma Sb₂Se₃(100) on I-4 ZnIn₂Se₄(100)", "family": "junctions of semiconductors and insulators", "design": {"substrate": "ZnIn2Se4", "film": "Sb2Se3", "fit": 1}, "method": "One abrupt interface between two stoichiometric slabs in vacuum, at 0 K, with the film strained to the substrate. Indices are on the axes of each space group's standard setting. Each crystal was relaxed beforehand in r²SCAN+rVV10 in VASP. The learned potential PET-MAD ranked its faces and endings, and with D3 chose the arrangement, and but for magnetic metals and some other magnets set the film's thinning and inner displacements and each slab's far face, which DFT holds as they are. r²SCAN+rVV10 in our DFT code (PAW, 480 eV, dipole correction) relaxed up to 6 Å on each side of the interface, and the same atoms of each slab alone, for up to three pairs of endings. The values are those of the pair with the highest work of separation less the cost of its two cuts, which is the potential's less what the bare slabs gain in DFT. Band edges are those of the unstrained bulk crystals in HSE06, plus any spin–orbit shift from r²SCAN in VASP, lined up by the atoms' potentials in each slab's middle, and followed to the interface along any field there.", "check_against_measurements": {"summary": "The valence offsets were compared with published measurements on 103 pairs, whatever face was measured, and the conduction offsets on 40, many of them derived from measured gaps. They were 0.91 and 0.93 eV off (root mean square). Half of the valence offsets were within 0.38 eV, but 19 missed by over 1 eV, and the worst by 3.9 eV. Sorted afterwards, those with a face that is said to be made neutral by a partly filled plane, or with a warning of a field, did no better than predicting no change, and those with a gap of over 6 eV were about 1.2 eV off. The work and the dipole are unchecked. About a fifth of the library was added after this comparison: most of its magnets, ordered alloys and semimetals, every crystal of over 24 atoms, and those with Pr, Nd or a noble gas.", "properties": {"valence offset": {"bar": "missed, with a mean error in a change of 0.92 eV, against a bar of 0.35 and 1.76 for predicting no change", "least_change_taken_as_resolved": "0.95 eV"}, "conduction offset": {"bar": "missed, with a mean error in a change of 0.70 eV, against a bar of 0.35 and 1.42 for predicting no change", "least_change_taken_as_resolved": "0.95 eV"}}}, "known_limit": "Our DFT code often warns that a k-mesh, which is shifted off Γ, lacks the crystal's symmetry. For 107 bulk crystals with that warning, the HSE06 gaps were within 0.1 eV of VASP's. Its effect on the slabs is untested.", "warnings": ["Nothing tests how far the two crystals would react in time, or whether this interface could be grown. Other faces, endings or oxygen contents can give very different values."], "caution": "Some of these results are doubtful; see the notes after them.", "substrate": {"formula": "ZnIn2Se4", "space_group": "I-4", "lattice_lengths_A": [5.704, 5.704, 11.548], "face": "(100)", "cells_in_the_ending": 1, "outer_planes_before_relaxing": "Se₂, ZnIn₂ at 1.6 Å, Se₃ at 3.0 Å (the cut goes through a plane of Se₃, and leaves it partly filled, with Se₂)", "on_the_relaxed_bare_face": "each element's outermost atom lies at a depth of 0.0 Å for Se, 1.3 Å for In and 2.0 Å for Zn", "hse06_gap_eV": 1.82, "r2scan_rvv10_gap_without_spin_orbit_coupling_eV": 1.47, "spin_orbit_coupling_included": true, "bare_ionisation_energy_eV": 6.76, "bare_electron_affinity_eV": 4.95}, "film": {"formula": "Sb2Se3", "space_group": "Pnma", "lattice_lengths_A": [11.993, 3.991, 11.636], "face": "(100)", "cells_in_the_ending": 1, "outer_planes_before_relaxing": "Se, SbSe at 0.9 Å, SbSe at 2.0 Å, SbSe at 3.0 Å", "on_the_relaxed_bare_face": "each element's outermost atom lies at a depth of 0.0 Å for Se and 0.9 Å for Sb", "note": "The lattice lengths are the unstrained crystal's, and the bare levels the strained film's.", "hse06_gap_eV": 1.34, "r2scan_rvv10_gap_without_spin_orbit_coupling_eV": 1.12, "spin_orbit_coupling_included": true, "bare_ionisation_energy_eV": 5.43, "bare_electron_affinity_eV": 4.09}, "fit": "3 cells of Sb₂Se₃(100) on 2 of ZnIn₂Se₄(100), with [001] along [010], in 131.7 Å² and 232 atoms; the film is strained by −1.9% and −3.6% in the plane and +3.1% along its normal", "values": {"valence_offset_eV": 1.3, "conduction_offset_eV": 0.82, "work_of_separation_J_per_m2": 0.13, "shortest_distance_across_A": 3.47, "interface_dipole_eV": -0.04, "alignment": "staggered (type II), with the lower conduction edge in ZnIn₂Se₄ and the higher valence edge in Sb₂Se₃"}, "standard_errors": {}, "definitions": {"valence_offset_eV": "The film's valence edge less the substrate's.", "conduction_offset_eV": "The film's conduction edge less the substrate's.", "work_of_separation_J_per_m2": "The energy to part the interface into two relaxed slabs, with the film still strained.", "shortest_distance_across_A": "The shortest distance between an atom of the substrate and one of the film.", "interface_dipole_eV": "How far joining raises the film's levels against the substrate's, from where a common vacuum level puts them."}, "search": ["the learned potential PET-MAD, with D3's dispersion, relaxed 32 placings, and has a work of separation of 0.15 J/m² for this one", "ZnIn₂Se₄ ends, before relaxing and in one cell of its face, in Se₂, ZnIn₂ at 1.6 Å, Se₃ at 3.0 Å (the cut goes through a plane of Se₃, and leaves it partly filled, with Se₂)", "Sb₂Se₃ ends, before relaxing and in one cell of its face, in Se, SbSe at 0.9 Å, SbSe at 2.0 Å, SbSe at 3.0 Å"], "other_endings": [], "bonding": "shortest distance across 3.47 Å (Sb–Se, the film's atom first); contacts within 1.17 times their covalent radii and 0.7 Å of both atoms' shortest: none", "structure": {"cell_A": [[11.409, 0.0, 0.0], [0.0, 11.548, 0.0], [0.0, 0.0, 64.0]], "symbols": "Se Se Zn In In Se Se Se Se Zn In In Se Se Se Se Zn In In Se Se Se Se Zn In In Se Se Se Se Zn In In Se Se Se Se Zn In In Se Se Se Se Zn In In Se Se Se Se Zn In In Se Se Se Se Zn In In Se Se Se Se Zn In In Se Se Se Se Zn In In Se Se Se Se Zn In In Se Se Se Se Zn In In Se Se Se Se Zn In In Se Se Se Se Zn In In Se Se Se Se Zn In In Se Se Se Sb Se Se Sb Sb Se Se Sb Se Se Sb Se Se Sb Sb Se Se Sb Se Se Sb Se Se Sb Sb Se Se Sb Se Se Sb Se Se Sb Sb Se Se Sb Se Se Sb Se Se Sb Sb Se Se Sb Se Se Sb Se Se Sb Sb Se Se Sb Se Se Sb Se Se Sb Sb Se Se Sb Se Se Sb Se Se Sb Sb Se Se Sb Se Se Sb Se Se Sb Sb Se Se Sb Se Se Sb Se Se Sb Sb Se Se Sb Se Se Sb Se Se Sb Sb Se Se Sb Se Se Sb Se Se Sb Sb Se Se Sb Se", "substrate_atoms": 112, "positions_from_the_learned_potential_A": [[4.33, 10.2, 7.16], [1.54, 7.04, 7.21], [2.51, 6.18, 9.12], [3.22, 11.06, 9.21], [5.73, 8.53, 8.53], [1.35, 4.26, 10.08], [4.47, 1.53, 10.21], [4.18, 7.36, 10.36], [1.33, 9.95, 10.46], [5.71, 0.02, 11.74], [5.69, 5.77, 11.73], [2.84, 2.9, 11.73], [4.2, 10.03, 12.96], [1.62, 7.29, 13.08], [1.23, 1.52, 13.23], [4.35, 4.26, 13.35], [2.85, 5.77, 14.58], [2.85, 0.0, 14.58], [5.7, 8.66, 14.58], [1.35, 4.26, 15.81], [4.48, 1.52, 15.93], [4.08, 7.29, 16.08], [1.5, 10.03, 16.2], [5.7, 0.0, 17.43], [5.7, 5.77, 17.43], [2.85, 2.89, 17.43], [4.2, 10.03, 18.66], [1.62, 7.29, 18.78], [1.23, 1.52, 18.93], [4.35, 4.26, 19.06], [2.85, 5.77, 20.28], [2.85, 0.0, 20.28], [5.7, 8.66, 20.28], [1.35, 4.26, 21.51], [4.48, 1.52, 21.63], [4.08, 7.29, 21.79], [1.5, 10.03, 21.91], [5.7, 0.0, 23.14], [5.7, 5.77, 23.14], [2.85, 2.89, 23.14], [4.2, 10.03, 24.37], [1.62, 7.29, 24.49], [1.25, 1.49, 24.65], [4.34, 4.28, 24.77], [2.83, 5.81, 25.98], [2.88, 11.53, 26.0], [5.71, 8.66, 25.97], [1.48, 4.19, 27.26], [4.36, 1.57, 27.43], [4.09, 7.32, 27.52], [1.5, 10.03, 27.64], [0.31, 0.37, 28.59], [11.06, 5.36, 28.56], [2.74, 2.75, 29.2], [1.22, 1.26, 30.53], [4.11, 4.5, 30.48], [10.03, 10.2, 7.16], [7.24, 7.04, 7.21], [8.22, 6.18, 9.12], [8.92, 11.06, 9.21], [0.02, 8.53, 8.53], [7.06, 4.26, 10.08], [10.17, 1.53, 10.21], [9.88, 7.36, 10.36], [7.03, 9.95, 10.46], [0.01, 0.02, 11.74], [11.39, 5.77, 11.73], [8.54, 2.9, 11.73], [9.91, 10.03, 12.96], [7.33, 7.29, 13.08], [6.93, 1.52, 13.23], [10.06, 4.26, 13.35], [8.56, 5.77, 14.58], [8.56, 0.0, 14.58], [11.41, 8.66, 14.58], [7.05, 4.26, 15.81], [10.18, 1.52, 15.93], [9.79, 7.29, 16.08], [7.21, 10.03, 16.2], [11.41, 0.0, 17.43], [11.41, 5.77, 17.43], [8.56, 2.89, 17.43], [9.91, 10.03, 18.66], [7.33, 7.29, 18.78], [6.93, 1.52, 18.93], [10.06, 4.26, 19.06], [8.56, 5.77, 20.28], [8.56, 0.0, 20.28], [11.41, 8.66, 20.28], [7.05, 4.26, 21.51], [10.18, 1.52, 21.63], [9.79, 7.29, 21.79], [7.21, 10.03, 21.91], [11.41, 0.0, 23.14], [11.41, 5.77, 23.14], [8.56, 2.89, 23.14], [9.91, 10.03, 24.37], [7.33, 7.29, 24.49], [6.93, 1.5, 24.64], [10.05, 4.28, 24.76], [8.56, 5.82, 25.98], [8.57, 11.54, 25.99], [0.02, 8.68, 25.98], [7.26, 4.18, 27.26], [10.14, 1.59, 27.28], [9.79, 7.34, 27.53], [7.2, 10.01, 27.62], [6.05, 0.36, 28.57], [5.32, 5.27, 28.45], [8.65, 2.8, 29.12], [7.32, 1.08, 30.38], [9.95, 4.47, 30.61], [0.15, 0.8, 56.84], [1.84, 2.73, 55.9], [8.46, 2.72, 55.99], [3.92, 0.79, 54.68], [9.76, 0.8, 54.72], [6.08, 2.72, 53.7], [0.83, 2.72, 53.52], [7.6, 0.8, 52.57], [2.76, 0.8, 52.36], [4.61, 2.72, 51.49], [10.32, 0.8, 50.5], [8.51, 2.73, 49.69], [1.84, 2.74, 49.5], [6.56, 0.79, 48.51], [0.45, 0.81, 48.28], [4.29, 2.73, 47.52], [9.57, 2.75, 47.3], [2.89, 0.81, 46.31], [7.63, 0.81, 46.13], [5.82, 2.75, 45.3], [0.11, 0.82, 44.33], [1.92, 2.73, 43.52], [8.6, 2.73, 43.33], [3.87, 0.82, 42.34], [9.99, 0.81, 42.11], [6.13, 2.73, 41.35], [0.86, 2.72, 41.12], [7.53, 0.81, 40.14], [2.79, 0.81, 39.95], [4.61, 2.72, 39.13], [10.29, 0.8, 38.18], [8.46, 2.72, 37.29], [1.84, 2.72, 37.17], [6.54, 0.78, 36.17], [0.38, 0.8, 35.97], [4.11, 2.73, 35.09], [9.62, 2.72, 34.97], [2.8, 0.83, 33.77], [7.5, 0.81, 33.74], [5.79, 2.72, 32.95], [0.15, 4.65, 56.84], [1.84, 6.58, 55.9], [8.46, 6.57, 55.99], [3.92, 4.64, 54.68], [9.76, 4.65, 54.72], [6.08, 6.57, 53.7], [0.83, 6.57, 53.52], [7.6, 4.65, 52.57], [2.76, 4.65, 52.36], [4.61, 6.57, 51.49], [10.32, 4.65, 50.5], [8.51, 6.58, 49.69], [1.84, 6.59, 49.5], [6.56, 4.64, 48.51], [0.45, 4.66, 48.28], [4.29, 6.58, 47.52], [9.57, 6.59, 47.3], [2.89, 4.66, 46.31], [7.63, 4.66, 46.13], [5.82, 6.6, 45.3], [0.11, 4.67, 44.33], [1.92, 6.58, 43.52], [8.6, 6.58, 43.33], [3.87, 4.67, 42.34], [9.99, 4.66, 42.11], [6.13, 6.58, 41.35], [0.86, 6.57, 41.12], [7.53, 4.66, 40.14], [2.79, 4.66, 39.95], [4.61, 6.57, 39.13], [10.3, 4.66, 38.2], [8.47, 6.57, 37.3], [1.9, 6.57, 37.1], [6.54, 4.66, 36.15], [0.38, 4.64, 35.99], [4.03, 6.58, 34.97], [9.62, 6.57, 34.96], [2.75, 4.61, 33.78], [7.56, 4.66, 33.76], [5.87, 6.59, 32.82], [0.15, 8.5, 56.84], [1.84, 10.42, 55.9], [8.46, 10.42, 55.99], [3.92, 8.49, 54.68], [9.76, 8.5, 54.72], [6.08, 10.42, 53.7], [0.83, 10.42, 53.52], [7.6, 8.5, 52.57], [2.76, 8.5, 52.36], [4.61, 10.42, 51.49], [10.32, 8.5, 50.5], [8.51, 10.43, 49.69], [1.84, 10.44, 49.5], [6.56, 8.49, 48.51], [0.45, 8.51, 48.28], [4.29, 10.43, 47.52], [9.57, 10.44, 47.3], [2.89, 8.5, 46.31], [7.63, 8.51, 46.13], [5.82, 10.45, 45.3], [0.11, 8.52, 44.33], [1.92, 10.43, 43.52], [8.6, 10.43, 43.33], [3.87, 8.52, 42.34], [9.99, 8.51, 42.11], [6.13, 10.43, 41.35], [0.86, 10.42, 41.12], [7.53, 8.51, 40.14], [2.79, 8.51, 39.95], [4.61, 10.42, 39.13], [10.32, 8.48, 38.19], [8.47, 10.42, 37.29], [1.87, 10.42, 37.11], [6.55, 8.5, 36.13], [0.36, 8.5, 35.97], [4.06, 10.42, 34.99], [9.65, 10.43, 34.98], [2.75, 8.51, 33.69], [7.54, 8.51, 33.75], [5.81, 10.42, 32.84]], "relaxed_positions_A": [[4.33, 10.2, 7.16], [1.54, 7.04, 7.21], [2.51, 6.18, 9.12], [3.22, 11.06, 9.21], [5.73, 8.53, 8.53], [1.35, 4.26, 10.08], [4.47, 1.53, 10.21], [4.18, 7.36, 10.36], [1.33, 9.95, 10.46], [5.71, 0.02, 11.74], [5.69, 5.77, 11.73], [2.84, 2.9, 11.73], [4.2, 10.03, 12.96], [1.62, 7.29, 13.08], [1.23, 1.52, 13.23], [4.35, 4.26, 13.35], [2.85, 5.77, 14.58], [2.85, 0.0, 14.58], [5.7, 8.66, 14.58], [1.35, 4.26, 15.81], [4.48, 1.52, 15.93], [4.08, 7.29, 16.08], [1.5, 10.03, 16.2], [5.7, 0.0, 17.43], [5.7, 5.77, 17.43], [2.85, 2.89, 17.43], [4.2, 10.03, 18.66], [1.62, 7.29, 18.78], [1.23, 1.52, 18.93], [4.35, 4.26, 19.06], [2.85, 5.77, 20.28], [2.85, 0.0, 20.28], [5.7, 8.66, 20.28], [1.35, 4.26, 21.51], [4.48, 1.52, 21.63], [4.08, 7.29, 21.79], [1.5, 10.03, 21.91], [5.7, 0.0, 23.14], [5.7, 5.77, 23.14], [2.85, 2.89, 23.14], [4.2, 10.03, 24.37], [1.62, 7.29, 24.49], [1.25, 1.5, 24.64], [4.35, 4.28, 24.76], [2.82, 5.81, 26.0], [2.88, 11.54, 26.01], [5.71, 8.66, 25.98], [1.48, 4.18, 27.25], [4.35, 1.6, 27.41], [4.09, 7.31, 27.51], [1.49, 10.03, 27.64], [0.3, 0.41, 28.55], [11.09, 5.34, 28.57], [2.75, 2.76, 29.23], [1.22, 1.25, 30.5], [4.09, 4.52, 30.51], [10.03, 10.2, 7.16], [7.24, 7.04, 7.21], [8.22, 6.18, 9.12], [8.92, 11.06, 9.21], [0.02, 8.53, 8.53], [7.06, 4.26, 10.08], [10.17, 1.53, 10.21], [9.88, 7.36, 10.36], [7.03, 9.95, 10.46], [0.01, 0.02, 11.74], [11.39, 5.77, 11.73], [8.54, 2.9, 11.73], [9.91, 10.03, 12.96], [7.33, 7.29, 13.08], [6.93, 1.52, 13.23], [10.06, 4.26, 13.35], [8.56, 5.77, 14.58], [8.56, 0.0, 14.58], [11.41, 8.66, 14.58], [7.05, 4.26, 15.81], [10.18, 1.52, 15.93], [9.79, 7.29, 16.08], [7.21, 10.03, 16.2], [11.41, 0.0, 17.43], [11.41, 5.77, 17.43], [8.56, 2.89, 17.43], [9.91, 10.03, 18.66], [7.33, 7.29, 18.78], [6.93, 1.52, 18.93], [10.06, 4.26, 19.06], [8.56, 5.77, 20.28], [8.56, 0.0, 20.28], [11.41, 8.66, 20.28], [7.05, 4.26, 21.51], [10.18, 1.52, 21.63], [9.79, 7.29, 21.79], [7.21, 10.03, 21.91], [11.41, 0.0, 23.14], [11.41, 5.77, 23.14], [8.56, 2.89, 23.14], [9.91, 10.03, 24.37], [7.33, 7.29, 24.49], [6.93, 1.5, 24.64], [10.06, 4.28, 24.76], [8.55, 5.82, 25.99], [8.57, 11.54, 26.0], [0.02, 8.68, 25.99], [7.25, 4.18, 27.26], [10.14, 1.63, 27.24], [9.8, 7.33, 27.53], [7.19, 10.01, 27.62], [6.04, 0.4, 28.56], [5.33, 5.26, 28.5], [8.65, 2.79, 29.14], [7.36, 1.04, 30.36], [9.93, 4.49, 30.59], [0.18, 0.8, 56.82], [1.87, 2.72, 55.88], [8.49, 2.72, 55.97], [3.95, 0.79, 54.66], [9.78, 0.8, 54.7], [6.1, 2.72, 53.68], [0.86, 2.72, 53.5], [7.62, 0.8, 52.55], [2.79, 0.8, 52.34], [4.63, 2.72, 51.47], [10.34, 0.8, 50.48], [8.53, 2.73, 49.67], [1.86, 2.74, 49.48], [6.59, 0.79, 48.5], [0.47, 0.81, 48.27], [4.32, 2.73, 47.5], [9.6, 2.74, 47.28], [2.92, 0.8, 46.29], [7.66, 0.81, 46.11], [5.85, 2.75, 45.29], [0.14, 0.82, 44.31], [1.94, 2.73, 43.5], [8.63, 2.73, 43.31], [3.89, 0.82, 42.32], [10.01, 0.81, 42.09], [6.16, 2.73, 41.33], [0.89, 2.72, 41.11], [7.56, 0.81, 40.12], [2.82, 0.81, 39.93], [4.63, 2.72, 39.11], [10.3, 0.79, 38.19], [8.46, 2.72, 37.32], [1.83, 2.73, 37.17], [6.52, 0.78, 36.19], [0.38, 0.8, 36.0], [4.09, 2.73, 35.1], [9.59, 2.72, 34.98], [2.8, 0.83, 33.78], [7.52, 0.81, 33.81], [5.8, 2.72, 32.99], [0.18, 4.65, 56.82], [1.87, 6.57, 55.88], [8.49, 6.57, 55.97], [3.95, 4.64, 54.66], [9.78, 4.65, 54.7], [6.1, 6.57, 53.68], [0.86, 6.57, 53.5], [7.62, 4.65, 52.55], [2.79, 4.65, 52.34], [4.63, 6.57, 51.47], [10.34, 4.65, 50.48], [8.53, 6.58, 49.67], [1.86, 6.59, 49.48], [6.59, 4.64, 48.5], [0.47, 4.66, 48.27], [4.32, 6.58, 47.5], [9.6, 6.59, 47.28], [2.92, 4.65, 46.29], [7.66, 4.66, 46.11], [5.85, 6.6, 45.29], [0.14, 4.67, 44.31], [1.94, 6.58, 43.5], [8.63, 6.58, 43.31], [3.89, 4.67, 42.32], [10.01, 4.66, 42.09], [6.16, 6.58, 41.33], [0.89, 6.57, 41.11], [7.56, 4.66, 40.12], [2.82, 4.66, 39.93], [4.63, 6.57, 39.11], [10.3, 4.66, 38.18], [8.46, 6.58, 37.32], [1.9, 6.57, 37.08], [6.55, 4.67, 36.16], [0.37, 4.64, 35.99], [4.02, 6.58, 34.94], [9.59, 6.57, 34.97], [2.74, 4.6, 33.77], [7.57, 4.65, 33.79], [5.88, 6.58, 32.82], [0.18, 8.5, 56.82], [1.87, 10.42, 55.88], [8.49, 10.42, 55.97], [3.95, 8.49, 54.66], [9.78, 8.5, 54.7], [6.1, 10.42, 53.68], [0.86, 10.42, 53.5], [7.62, 8.49, 52.55], [2.79, 8.5, 52.34], [4.63, 10.42, 51.47], [10.34, 8.5, 50.48], [8.53, 10.43, 49.67], [1.86, 10.43, 49.48], [6.59, 8.49, 48.5], [0.47, 8.51, 48.27], [4.32, 10.43, 47.5], [9.6, 10.44, 47.28], [2.92, 8.5, 46.29], [7.66, 8.51, 46.11], [5.85, 10.45, 45.29], [0.14, 8.52, 44.31], [1.94, 10.43, 43.5], [8.63, 10.43, 43.31], [3.89, 8.51, 42.32], [10.01, 8.51, 42.09], [6.16, 10.43, 41.33], [0.89, 10.42, 41.11], [7.56, 8.5, 40.12], [2.82, 8.51, 39.93], [4.63, 10.42, 39.11], [10.33, 8.49, 38.18], [8.47, 10.41, 37.33], [1.88, 10.41, 37.11], [6.54, 8.49, 36.13], [0.37, 8.5, 35.97], [4.06, 10.4, 34.98], [9.61, 10.42, 34.99], [2.74, 8.5, 33.68], [7.55, 8.5, 33.76], [5.82, 10.43, 32.86]], "largest_force_eV_per_A": 0.055}, "notes_on_the_results": {"warnings": ["ZnIn₂Se₄'s bare levels, and so the dipole, are those of its partly filled plane, and may be far from a real surface's. So may the line-up, where the crystals hardly bond."]}, "run_times": ["structure search with the learned potential PET-MAD and D3 (232 atoms): 500 s on 16 vCPUs (AMD EPYC).", "r²SCAN+rVV10 potentials and edges of a bulk crystal in our DFT code, 2 runs (7 to 20 atoms): 6 to 27 s each on 16 vCPUs (AMD EPYC).", "HSE06 band edges of a bulk crystal in our DFT code, 2 runs (7 to 20 atoms): 12 to 43 s each on 16 vCPUs (AMD EPYC).", "r²SCAN+rVV10 relaxation of a slab in our DFT code, 3 runs (112 to 232 atoms): 145 to 625 s each on 16 vCPUs (AMD EPYC).", "r²SCAN+rVV10 single point of a slab in our DFT code, 3 runs (112 to 232 atoms): 81 to 313 s each on 16 vCPUs (AMD EPYC, Intel Xeon)."]}